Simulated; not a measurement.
{"formula": "RbNp2SbS8", "space_group": "Cm", "property": "effective masses", "method": {"name": "r²SCAN+rVV10 without spin–orbit coupling or phonons, as the bare bands' conductivity masses, averaged over each edge's carriers at 300 K", "program": "The DFT code and BoltzTraP2 26.3.1", "known_error": "We have no test on magnets or on bands as narrow as its electrons', whose masses depend strongly on the functional, and whose real carriers often hop as small polarons."}, "notes": ["A carrier's mass is the harmonic mean over directions.", "The distance to the next band is the least at one k-point, among the states within 0.1 eV of the edge.", "A density-of-states mass is that of one band with both spins which would hold as many carriers.", "The moments are held in their order, which a real crystal may have lost at 300 K. Another order, even of nearly the same energy, can halve or double a heavy mass.", "Values are capped at 50 mₑ. A heavier mass is only rough, and the interpolation's noise can make it far too light.", "In reality an actinide's 5f bands are much changed by spin–orbit coupling and by correlation, which are left out, so the figures for any edge that is made of them are only a rough guide.", "Coordinates of k are in the reciprocal axes of the conventional cell.", "The remaining notes are on the crystal's structure and ground state.", "A partly filled 5f shell has several states in r²SCAN, and a calculation can end in one that is up to 0.1 eV per atom above the lowest, with another gap and another ranking of the magnetic orders.", "The ground state's moments on neptunium are the spins alone, without the orbital moments that spin–orbit coupling brings. The real moments on neptunium, and their order, may be quite different, or they may vanish.", "r²SCAN puts the filled 5f levels of neptunium too high and the empty ones too low, so the real gap may be much wider than r²SCAN's.", "r²SCAN+rVV10 can choose the wrong magnetic order, or give one to a crystal that really has none."], "caution": "Some of these results are doubtful; see the notes after them.", "structure": {"cell": {"a": 7.996, "b": 11.102, "c": 7.177, "beta": 106.41}, "sites": [["Rb", "2a", 0, 0, 0], ["Np", "4b", 0.1296, 0.2519, 0.5304], ["Sb", "2a", 0.456, 0, 0.838], ["S", "2a", 0.1603, 0, 0.6175], ["S", "2a", 0.6445, 0, 0.6212], ["S", "4b", 0.3227, 0.1653, 0.2828], ["S", "4b", 0.3153, 0.3506, 0.2938], ["S", "4b", 0.4467, 0.2396, 0.7956]], "relaxed_in": "r²SCAN+rVV10", "starting_structure": "a guess, made by putting other elements into another crystal's structure, and relaxing or resizing it with learned potentials"}, "values": {"electron_mass_mₑ": 6.5, "electron_masses_by_direction_mₑ": {"along a": 2.5, "along b": 21, "normal to the ab plane": "over 50"}, "electron_density_of_states_mass_mₑ": 6.7, "effective_density_of_conduction_states_at_300_K_per_cm3": 4.4e+20, "conduction_bottom_at": "zone-boundary point k = (0, 0, 0.5)", "distance_to_the_next_conduction_band_of_its_spin_eV": 0.11, "distance_to_the_conduction_bottom_of_the_other_spin_eV": 1.0, "hole_mass_mₑ": 0.96, "hole_masses_by_direction_mₑ": {"at 3° from a": 0.38, "along b": 3.4, "at 3° from the normal to the ab plane": 4.4}, "hole_density_of_states_mass_mₑ": 1.0, "effective_density_of_valence_states_at_300_K_per_cm3": 2.6e+19, "valence_top_at": "Γ", "distance_to_the_next_valence_band_of_its_spin_eV": 0.52, "distance_to_the_valence_top_of_the_other_spin_eV": 0.91}, "ground_state": {"method": "r²SCAN+rVV10", "program": "dft", "energy_above_hull_meV_per_atom": 0, "magnetic_order": "ferromagnetic", "kind_of_order_is_decided_in_this_method": false}, "notes_on_the_results": {"notes": ["The conduction band comes within 0.02 eV of its bottom at Γ too.", "Electrons, whose edge lies at the zone-boundary point k = (0, 0, 0.5): 2.52 mₑ along a, 20.8 along b and 70 normal to the ab plane, with a harmonic mean of 6.54. Their band comes within 0.02 eV of that edge at Γ, where the gap counts as direct. Their density-of-states mass, that of one band with both spins which would hold as many carriers as all their valleys do, is 6.73 mₑ. At the edge's own wavevector, the next band of its spin lies 0.26 eV higher. Among the states within 0.1 eV of the edge, that vertical distance falls to about 0.11 eV. The other spin's edge lies about 1.00 eV higher.", "HSE06 puts the valence top at zone-boundary point k = (0, 0, 0.5), so the holes' masses may differ from these.", "The gap of these bands, 0.40 eV, is well under HSE06's, 1.94, so their edges may be other states than the real ones, or have other shapes.", "The remaining notes are on the crystal's structure and ground state.", "The magnetic order is undecided, since the lowest states are too close to rank with confidence.", "The magnetic order is in doubt, since the runs that ranked the orders may have filled the orbitals differently."]}, "run_times": {"this_property": ["r²SCAN+rVV10 single point with band energies, 5 runs (12 atoms, 128 k-points, spin-polarised): from 2.7 min (bands at 60 k-points) to 7.6 min (bands at 320 k-points) on 16 vCPUs, summing to 27 min.", "BoltzTraP2, band interpolation and Boltzmann transport (12 atoms, 6 bands, 576 irreducible k-points): 8 s on 4 vCPUs (AMD EPYC).", "Together these used 7.1 vCPU-hours."]}}